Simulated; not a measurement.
{"subject": "Diffusion of Al along the Σ13 (431)[-111] symmetric tilt boundary of Mo (bcc)", "series": ["Solutes and the host's own atoms diffusing along the Σ13 (431)[-111] symmetric tilt boundary of Mo (bcc), in which the moving element changes", "Diffusion of Al along grain boundaries of Mo (bcc), in which the boundary changes", "Diffusion of Al along the Σ13 (431)[-111] symmetric tilt boundary of metals, in which the host changes"], "method": "Plane-wave PAW r²SCAN, at a cutoff of 450 eV, with no spin–orbit coupling, zero-point energy, tunnelling or entropy. The periodic cell has 160 sites and one defect, 10.3 Å from its images. Its size is fixed, as are the atoms at its second boundary, 12.6 Å away. The perfect crystal's cell has 128 sites, and meshes that are about as dense. A learned potential proposed the defect's forms and the hops between them, some of several atoms at once, within about 4.5 Å of the boundary. An optimiser of ours then relaxed on r²SCAN's forces the forms that might be lowest, and the forms and saddles of the lowest routes, aiming at 0.03 eV/Å, on 4 k-points and with a Gaussian smearing of 0.25 eV. Those runs had no spin. It passed by those of the host's hops that the potential, corrected by the case's DFT results, put about 0.3 eV or more under their route's top. For some lesser hop it found only a path that stays under the route's top, and no saddle. Hops in which atoms pass from site to site in a ring round the cell were left out. Each relaxed hop was traced from end to end, in steps that move no atom by more than about 1 Å, so a short one may have no points but its ends and its top. No frequencies were calculated. Each energy is a single point on 24 k-points, with a search for lower electronic states, extrapolated from a smearing of 0.15 eV. There the program solves a few k-points and interpolates to the rest, and the search's trials take a coarser mesh. The other methods are such single points on r²SCAN's deciding structures, on 24 k-points, scaled to their own volume of Mo: PBEsol (300 eV, lengths × 0.9932) and RPBE (300 eV, lengths × 1.008). Lengths, charges and moments are r²SCAN's. A route is a chain of hops that carries Al on without end, at least partly along the named direction, and its migration barrier is its highest point over that defect's lowest form. A guest and its vacancy or extra atom travel together, within about half the cell's width, so routes on which they part are left out. Each activation energy counts from the lowest state in its own cell, so where the boundary binds the mover it can have a higher one than the crystal and still carry more. An activation energy adds the cost of forming that defect from the lowest state of Al in the same cell, with the host's atoms taken from or given to the perfect crystal.", "known_errors": "In random cases without a gap, a second search, twice as hard and on another potential, changed the easiest direction's value by 0.03 eV on average (2% of the mean value), and by over 0.1 eV in 4 of 32, and the other direction's by 0.02 eV on average (1% of the mean value), and by over 0.1 eV in 3 of 32. In tests, mostly of metals' grain boundaries, a new search in a cell of about twice the area changed the easiest direction's value by 0.15 eV on average (8% of the mean value), and by over 0.1 eV in 7 of 12, and the other direction's by 0.13 eV on average (6% of the mean value), and by over 0.1 eV in 3 of 11. One ordered boundary or interface at 0 K isn't a real one, which is more disordered and has many routes.", "lab_check": "This sort missed its lab check, of activation energies in metals. Differences between guests in one metal were off by 0.41 eV, or 148% of their measured size. Differences between metals' self-diffusion were off by 0.50 eV, or 54% of their measured size. Most guests' measurements are of the triple product, which includes segregation, and were compared with the route's top over the guest in the perfect crystal. The median of three of our higher-energy boundaries stood for a polycrystal. Each was taken in its easiest direction, though a real polycrystal needs the harder ones too.", "clean_boundary": {"method": "r²SCAN", "crystal": "bcc", "sigma": 13, "disorientation_deg": 27.8, "energy_J_m2": 1.931, "excess_volume_A": 0.25, "work_of_separation_J_m2": 4.53, "roomiest_hole_radius_A": 2.06, "roomiest_hole_radius_in_the_bulk_A": 1.76, "repeat_in_coincidence_cells": 1, "found_by": "A search of 2,399 trials on interatomic potentials, ranked by the learned PET-MAD, varied the grains' slide, the boundary's number of atoms and its repeat, at the crystal's composition. r²SCAN relaxed the lowest candidates, and this is the lowest of those that ended soundly, or the simplest that ties with it."}, "in_the_perfect_crystal": [{"defect": "Al on a site", "searched": {"PET-MAD": {"starts": 5, "forms": 1}, "r²SCAN": {"forms": 1}}, "forms": [{"form": "A", "Al": {"neighbours_A": {"Mo": [2.76, 2.76, 2.76, 2.76, 2.76, 2.76, 2.76, 2.76, 3.11, 3.11, 3.11, 3.11, 3.11, 3.11]}, "next_atom_beyond_those_A": 4.46, "Voronoi_volume_A3": 15.9, "from_the_nearest_Mo_site_A": 0.0, "Bader_charge_e": 1.03}, "over_the_lowest_form_eV": {"r²SCAN": 0.0}}], "lowest_form_over_the_lowest_state_of_Al_here_eV": {"r²SCAN": 0.0, "PBEsol": 0.0, "RPBE": 0.0}}, {"defect": "Al in place of Mo, with one Mo vacancy", "searched": {"PET-MAD": {"starts": 25, "forms": 7, "paths": 24}, "r²SCAN": {"forms": 8, "paths": 5, "further_tops_looked_at": 4}}, "forms": [{"form": "A", "Al": {"neighbours_A": {"Mo": [2.73, 2.73, 2.73, 2.78, 2.78, 2.78, 2.86, 3.03, 3.03, 3.03, 3.18, 3.18, 3.18]}, "next_atom_beyond_those_A": 4.33, "Voronoi_volume_A3": 17.6, "from_the_nearest_Mo_site_A": 0.13, "Bader_charge_e": 0.94}, "emptiest_Mo_site_before_it_was_emptied": {"neighbours_A": {"Mo": [2.73, 2.73, 2.73, 2.73, 2.73, 2.73, 2.73, 2.73, 3.15, 3.15, 3.15, 3.15, 3.15, 3.15]}, "next_atom_beyond_those_A": 4.46, "Voronoi_volume_A3": 15.6}, "nearest_atom_to_that_site_now_A": 2.6, "Al_to_that_A": 2.6, "over_the_lowest_form_eV": {"r²SCAN": 0.0}}, {"form": "B", "Al": {"neighbours_A": {"Mo": [2.76, 2.76, 2.76, 2.76, 2.76, 2.76, 2.76, 2.77, 3.11, 3.11, 3.11, 3.11, 3.11, 3.11]}, "next_atom_beyond_those_A": 4.46, "Voronoi_volume_A3": 15.9, "from_the_nearest_Mo_site_A": 0.01, "Bader_charge_e": 1.02}, "emptiest_Mo_site_before_it_was_emptied": {"neighbours_A": {"Mo": [2.73, 2.73, 2.73, 2.73, 2.73, 2.73, 2.73, 2.73, 3.15, 3.15, 3.15, 3.15, 3.15, 3.15]}, "next_atom_beyond_those_A": 4.46, "Voronoi_volume_A3": 15.6}, "nearest_atom_to_that_site_now_A": 2.7, "Al_to_that_A": 5.22, "over_the_lowest_form_eV": {"r²SCAN": 0.08}}, {"form": "C", "Al": {"neighbours_A": {"Mo": [2.75, 2.76, 2.76, 2.76, 2.76, 2.76, 2.76, 2.76, 3.1, 3.1, 3.1, 3.1, 3.11]}, "next_atom_beyond_those_A": 4.44, "Voronoi_volume_A3": 16.2, "from_the_nearest_Mo_site_A": 0.0, "Bader_charge_e": 0.92}, "emptiest_Mo_site_before_it_was_emptied": {"neighbours_A": {"Mo": [2.73, 2.73, 2.73, 2.73, 2.73, 2.73, 2.73, 2.73, 3.15, 3.15, 3.15, 3.15, 3.15, 3.15]}, "next_atom_beyond_those_A": 4.46, "Voronoi_volume_A3": 15.6}, "nearest_atom_to_that_site_now_A": 2.71, "Al_to_that_A": 3.15, "over_the_lowest_form_eV": {"r²SCAN": 0.32}}], "lowest_form_over_the_lowest_state_of_Al_here_eV": {"r²SCAN": 2.97, "PBEsol": 2.89, "RPBE": 2.67}, "main_hops": [{"hop": 1, "between_forms": ["A", "A"], "atoms_that_move_A": [["Al", 2.47]], "Al_at_the_top": {"neighbours_A": {"Mo": [2.66, 2.66, 2.66, 2.66, 2.66, 2.66]}, "next_atom_beyond_those_A": 3.39, "Voronoi_volume_A3": 19.4, "Bader_charge_e": 1.1}, "top_over_its_two_ends_eV": {"r²SCAN": [0.77, 0.77]}, "top_over_the_lowest_form_eV": {"r²SCAN": 0.77}}, {"hop": 2, "between_forms": ["A", "C"], "atoms_that_move_A": [["Mo", 2.68]], "Mo_at_the_top": {"neighbours_A": {"Mo": [2.64, 2.65, 2.66, 2.69, 2.69], "Al": [2.7]}, "next_atom_beyond_those_A": 3.28, "Voronoi_volume_A3": 19.2, "Bader_charge_e": -0.08}, "top_over_its_two_ends_eV": {"r²SCAN": [1.48, 1.16]}, "top_over_the_lowest_form_eV": {"r²SCAN": 1.48}}], "lowest_route_in_any_direction": {"hops_in_a_repeat": 5, "repeat_A": 2.74, "highest_hop": 2, "migration_barrier_eV": {"r²SCAN": 1.48, "PBEsol": 1.38, "RPBE": 1.31}}}, {"defect": "Al as an interstitial, or on a site beside an interstitial Mo atom", "not_calculated": "The learned potential put this defect's forms, and any routes that it found, over 1 eV above another's."}], "at_the_boundary": [{"defect": "Al on a site", "searched": {"PET-MAD": {"starts": 23, "forms": 7}, "r²SCAN": {"forms": 5}}, "forms": [{"form": "A", "Al": {"height_A": 0.65, "neighbours_A": {"Mo": [2.53, 2.57, 2.67, 2.73, 2.74, 2.74, 2.86, 2.91, 2.91, 3.03, 3.16, 3.17]}, "next_atom_beyond_those_A": 4.17, "Voronoi_volume_A3": 15.5, "from_the_nearest_Mo_site_A": 0.04, "Bader_charge_e": 1.02}, "over_the_lowest_form_eV": {"r²SCAN": 0.0}}], "lowest_form_over_the_lowest_state_of_Al_here_eV": {"r²SCAN": 0.0, "PBEsol": 0.0, "RPBE": 0.0}}, {"defect": "Al in place of Mo, with one Mo vacancy", "searched": {"PET-MAD": {"starts": 281, "forms": 257, "paths": 483}, "r²SCAN": {"forms": 23, "paths": 18, "further_tops_looked_at": 23}}, "forms": [{"form": "A", "Al": {"height_A": 0.67, "neighbours_A": {"Mo": [2.5, 2.53, 2.67, 2.69, 2.81, 2.82, 2.85, 2.93, 3.02, 3.1, 3.22]}, "next_atom_beyond_those_A": 4.01, "Voronoi_volume_A3": 16.3, "from_the_nearest_Mo_site_A": 0.07, "Bader_charge_e": 1.02}, "emptiest_Mo_site_before_it_was_emptied": {"height_A": 0.62, "neighbours_A": {"Mo": [2.49, 2.53, 2.67, 2.68, 2.73, 2.73, 2.86, 2.99, 3.01, 3.09, 3.14, 3.23]}, "next_atom_beyond_those_A": 4.17, "Voronoi_volume_A3": 15.5}, "nearest_atom_to_that_site_now_A": 2.14, "Al_to_that_A": 2.7, "over_the_lowest_form_eV": {"r²SCAN": 0.0}}, {"form": "B", "Al": {"height_A": 0.62, "neighbours_A": {"Mo": [2.53, 2.58, 2.65, 2.73, 2.73, 2.75, 2.81, 2.92, 2.93, 3.04, 3.05, 3.12]}, "next_atom_beyond_those_A": 4.19, "Voronoi_volume_A3": 15.3, "from_the_nearest_Mo_site_A": 0.02, "Bader_charge_e": 1.08}, "emptiest_Mo_site_before_it_was_emptied": {"height_A": 0.62, "neighbours_A": {"Mo": [2.49, 2.53, 2.67, 2.68, 2.73, 2.73, 2.86, 2.99, 3.01, 3.09, 3.14, 3.23]}, "next_atom_beyond_those_A": 4.17, "Voronoi_volume_A3": 15.5}, "nearest_atom_to_that_site_now_A": 2.16, "Al_to_that_A": 5.31, "over_the_lowest_form_eV": {"r²SCAN": 0.04}}, {"form": "C", "Al": {"height_A": 0.63, "neighbours_A": {"Mo": [2.49, 2.55, 2.62, 2.7, 2.83, 2.85, 2.89, 2.95, 2.96, 3.04]}, "next_atom_beyond_those_A": 3.29, "Voronoi_volume_A3": 16.4, "from_the_nearest_Mo_site_A": 0.18, "Bader_charge_e": 0.99}, "emptiest_Mo_site_before_it_was_emptied": {"height_A": 0.62, "neighbours_A": {"Mo": [2.49, 2.53, 2.67, 2.68, 2.73, 2.73, 2.86, 2.99, 3.01, 3.09, 3.14, 3.23]}, "next_atom_beyond_those_A": 4.17, "Voronoi_volume_A3": 15.5}, "nearest_atom_to_that_site_now_A": 2.21, "Al_to_that_A": 2.56, "over_the_lowest_form_eV": {"r²SCAN": 0.12}}, {"form": "D", "Al": {"height_A": 1.85, "neighbours_A": {"Mo": [2.52, 2.57, 2.7, 2.75, 2.8, 2.85, 2.85, 2.88, 2.92]}, "next_atom_beyond_those_A": 3.2, "Voronoi_volume_A3": 16.9, "from_the_nearest_Mo_site_A": 0.28, "Bader_charge_e": 0.98}, "emptiest_Mo_site_before_it_was_emptied": {"height_A": 1.72, "neighbours_A": {"Mo": [2.49, 2.66, 2.69, 2.73, 2.73, 2.73, 2.87, 3.01, 3.09, 3.14, 3.17]}, "next_atom_beyond_those_A": 3.35, "Voronoi_volume_A3": 16.4}, "nearest_atom_to_that_site_now_A": 2.08, "Al_to_that_A": 2.56, "over_the_lowest_form_eV": {"r²SCAN": 0.27}}, {"form": "E", "Al": {"height_A": 0.63, "neighbours_A": {"Mo": [2.54, 2.58, 2.64, 2.71, 2.74, 2.74, 2.75, 2.91, 2.92, 3.0, 3.03, 3.07]}, "next_atom_beyond_those_A": 4.22, "Voronoi_volume_A3": 15.1, "from_the_nearest_Mo_site_A": 0.08, "Bader_charge_e": 1.07}, "emptiest_Mo_site_before_it_was_emptied": {"height_A": 1.72, "neighbours_A": {"Mo": [2.49, 2.66, 2.69, 2.73, 2.73, 2.73, 2.87, 3.01, 3.09, 3.14, 3.17]}, "next_atom_beyond_those_A": 3.35, "Voronoi_volume_A3": 16.4}, "nearest_atom_to_that_site_now_A": 2.0, "Al_to_that_A": 4.84, "over_the_lowest_form_eV": {"r²SCAN": 0.27}}, {"form": "F", "Al": {"height_A": 0.63, "neighbours_A": {"Mo": [2.55, 2.59, 2.64, 2.73, 2.73, 2.74, 2.74, 2.91, 2.92, 3.02, 3.06, 3.08]}, "next_atom_beyond_those_A": 4.2, "Voronoi_volume_A3": 15.2, "from_the_nearest_Mo_site_A": 0.07, "Bader_charge_e": 1.06}, "emptiest_Mo_site_before_it_was_emptied": {"height_A": 1.72, "neighbours_A": {"Mo": [2.49, 2.66, 2.69, 2.73, 2.73, 2.73, 2.87, 3.01, 3.09, 3.14, 3.17]}, "next_atom_beyond_those_A": 3.35, "Voronoi_volume_A3": 16.4}, "nearest_atom_to_that_site_now_A": 2.0, "Al_to_that_A": 4.18, "over_the_lowest_form_eV": {"r²SCAN": 0.31}}, {"form": "G", "Al": {"height_A": 1.84, "neighbours_A": {"Mo": [2.53, 2.59, 2.65, 2.73, 2.77, 2.79, 2.87, 2.96, 3.08]}, "next_atom_beyond_those_A": 3.24, "Voronoi_volume_A3": 17.6, "from_the_nearest_Mo_site_A": 0.21, "Bader_charge_e": 1.0}, "emptiest_Mo_site_before_it_was_emptied": {"height_A": 1.72, "neighbours_A": {"Mo": [2.49, 2.66, 2.69, 2.73, 2.73, 2.73, 2.87, 3.01, 3.09, 3.14, 3.17]}, "next_atom_beyond_those_A": 3.35, "Voronoi_volume_A3": 16.4}, "nearest_atom_to_that_site_now_A": 2.07, "Al_to_that_A": 2.75, "over_the_lowest_form_eV": {"r²SCAN": 0.55}}, {"form": "H", "Al": {"height_A": 1.74, "neighbours_A": {"Mo": [2.57, 2.63, 2.75, 2.76, 2.85, 2.85, 3.01, 3.06, 3.11, 3.14]}, "next_atom_beyond_those_A": 3.43, "Voronoi_volume_A3": 18.7, "from_the_nearest_Mo_site_A": 0.18, "Bader_charge_e": 0.99}, "emptiest_Mo_site_before_it_was_emptied": {"height_A": 2.33, "neighbours_A": {"Mo": [2.53, 2.69, 2.69, 2.72, 2.73, 2.73, 2.78, 3.01, 3.09, 3.13, 3.14, 3.19, 3.28]}, "next_atom_beyond_those_A": 3.98, "Voronoi_volume_A3": 16.2}, "nearest_atom_to_that_site_now_A": 2.3, "Al_to_that_A": 2.54, "over_the_lowest_form_eV": {"r²SCAN": 0.78}}], "lowest_form_over_the_lowest_state_of_Al_here_eV": {"r²SCAN": 1.66, "PBEsol": 1.63, "RPBE": 1.53}, "main_hops": [{"hop": 1, "between_forms": ["A", "C"], "atoms_that_move_A": [["Al", 2.53]], "Al_at_the_top": {"height_A": 0.61, "neighbours_A": {"Mo": [2.52, 2.53, 2.58, 2.65, 2.67, 2.81, 3.04, 3.14]}, "next_atom_beyond_those_A": 3.4, "Voronoi_volume_A3": 17.8}, "top_over_its_two_ends_eV": {"r²SCAN": [0.6, 0.47]}, "top_over_the_lowest_form_eV": {"r²SCAN": 0.6}}, {"hop": 2, "between_forms": ["one that isn't listed", "one that isn't listed"], "atoms_that_move_A": [["Mo", 2.4]], "Mo_at_the_top": {"height_A": 1.83, "neighbours_A": {"Mo": [2.58, 2.59, 2.63, 2.81, 2.83, 2.91, 2.91, 3.18]}, "next_atom_beyond_those_A": 3.3, "Voronoi_volume_A3": 18.8, "Bader_charge_e": 0.11}, "top_over_the_lowest_form_eV": {"r²SCAN": 0.93}}, {"hop": 3, "between_forms": ["D", "G"], "atoms_that_move_A": [["Al", 2.56]], "Al_at_the_top": {"height_A": 1.81, "neighbours_A": {"Mo": [2.49, 2.51, 2.66, 2.66, 2.86, 2.93, 3.06]}, "next_atom_beyond_those_A": 3.17, "Voronoi_volume_A3": 18.7, "Bader_charge_e": 1.13}, "top_over_its_two_ends_eV": {"r²SCAN": [0.69, 0.4]}, "top_over_the_lowest_form_eV": {"r²SCAN": 0.96}}, {"hop": 4, "between_forms": ["one that isn't listed", "F"], "atoms_that_move_A": [["Mo", 2.64]], "Mo_at_the_top": {"height_A": 1.74, "neighbours_A": {"Mo": [2.49, 2.56, 2.62, 2.64, 2.66, 2.93]}, "next_atom_beyond_those_A": 3.25, "Voronoi_volume_A3": 18.4, "Bader_charge_e": -0.02}, "top_over_the_lowest_form_eV": {"r²SCAN": 0.98}}, {"hop": 5, "between_forms": ["E", "F"], "atoms_that_move_A": [["Mo", 2.64]], "Mo_at_the_top": {"height_A": 1.73, "neighbours_A": {"Mo": [2.5, 2.58, 2.58, 2.65, 2.66, 2.95]}, "next_atom_beyond_those_A": 3.27, "Voronoi_volume_A3": 18.4, "Bader_charge_e": -0.0}, "top_over_its_two_ends_eV": {"r²SCAN": [0.73, 0.7]}, "top_over_the_lowest_form_eV": {"r²SCAN": 1.01}}, {"hop": 6, "between_forms": ["one that isn't listed", "one that isn't listed"], "atoms_that_move_A": [["Mo", 2.55]], "Mo_at_the_top": {"height_A": 0.56, "neighbours_A": {"Mo": [2.55, 2.59, 2.6, 2.74, 2.74], "Al": [2.56]}, "next_atom_beyond_those_A": 3.12, "Voronoi_volume_A3": 18.0, "Bader_charge_e": -0.42}, "top_over_the_lowest_form_eV": {"r²SCAN": 1.26}}, {"hop": 7, "between_forms": ["H", "G"], "atoms_that_move_A": [["Mo", 2.8]], "Mo_at_the_top": {"height_A": 1.42, "neighbours_A": {"Mo": [2.49, 2.52, 2.68, 2.84, 2.92, 3.09], "Al": [2.72]}, "next_atom_beyond_those_A": 3.21, "Voronoi_volume_A3": 18.7, "Bader_charge_e": -0.06}, "top_over_its_two_ends_eV": {"r²SCAN": [0.54, 0.77]}, "top_over_the_lowest_form_eV": {"r²SCAN": 1.32}}], "lowest_route_along_[-111]": {"hops_in_a_repeat": 7, "repeat_A": {"[-111]": 2.73, "[2-57]": 0.0}, "highest_hop": 5, "migration_barrier_eV": {"r²SCAN": 1.01, "PBEsol": 0.97, "RPBE": 0.92}}, "lowest_route_along_[2-57]": {"hops_in_a_repeat": 34, "repeat_A": {"[-111]": 6.37, "[2-57]": 9.28}, "highest_hop": 7, "migration_barrier_eV": {"r²SCAN": 1.32, "PBEsol": 1.21, "RPBE": 1.14}}}, {"defect": "Al as an interstitial, or on a site beside an interstitial Mo atom", "searched": {"PET-MAD": {"starts": 190, "forms": 44, "paths": 938}, "r²SCAN": {"forms": 9, "paths": 10, "further_tops_looked_at": 10}}, "forms": [{"form": "A", "Al": {"height_A": 0.57, "neighbours_A": {"Mo": [2.33, 2.42, 2.44, 2.62, 2.66, 2.67, 2.71, 2.76, 2.89, 3.0]}, "next_atom_beyond_those_A": 3.8, "Voronoi_volume_A3": 14.0, "from_the_nearest_Mo_site_A": 1.65, "Bader_charge_e": 1.39}, "over_the_lowest_form_eV": {"r²SCAN": 0.0}}, {"form": "B", "Al": {"height_A": 1.08, "neighbours_A": {"Mo": [2.73, 2.75, 2.75, 2.78, 2.81, 2.83, 2.84, 2.9, 2.96, 3.05, 3.15, 3.25, 3.37]}, "next_atom_beyond_those_A": 3.56, "Voronoi_volume_A3": 17.4, "from_the_nearest_Mo_site_A": 0.22, "Bader_charge_e": 1.05}, "Mo_atom_farthest_off_a_site": {"height_A": 0.51, "neighbours_A": {"Mo": [2.31, 2.41, 2.47, 2.69, 2.7, 2.71, 2.77, 2.93], "Al": [2.75]}, "next_atom_beyond_those_A": 3.09, "Voronoi_volume_A3": 14.4, "from_the_nearest_Mo_site_A": 1.61}, "Al_to_that_A": 2.75, "host_atoms_well_off_their_sites": 1, "over_the_lowest_form_eV": {"r²SCAN": 0.62}}], "lowest_form_over_the_lowest_state_of_Al_here_eV": {"r²SCAN": 1.63, "PBEsol": 1.66, "RPBE": 1.55}, "main_hops": [{"hop": 1, "between_forms": ["A", "A"], "atoms_that_move_A": [["Al", 2.73]], "Al_at_the_top": {"height_A": 0.59, "neighbours_A": {"Mo": [2.34, 2.34, 2.45, 2.49, 2.56, 2.72, 2.82]}, "next_atom_beyond_those_A": 3.07, "Voronoi_volume_A3": 14.6, "Bader_charge_e": 1.54}, "top_over_its_two_ends_eV": {"r²SCAN": [0.9, 0.9]}, "top_over_the_lowest_form_eV": {"r²SCAN": 0.9}}, {"hop": 2, "between_forms": ["one that isn't listed", "A"], "atoms_that_move_A": [["Mo", 2.43], ["Al", 1.97], ["Mo", 1.38]], "Al_at_the_top": {"height_A": 1.27, "neighbours_A": {"Mo": [2.51, 2.57, 2.57, 2.66, 2.7, 2.85, 2.93, 2.94, 3.02, 3.04]}, "next_atom_beyond_those_A": 3.31, "Voronoi_volume_A3": 16.2}, "top_over_the_lowest_form_eV": {"r²SCAN": 1.6}}, {"hop": 3, "between_forms": ["A", "B"], "atoms_that_move_A": [["Mo", 2.7], ["Al", 1.84], ["Mo", 1.8]], "Al_at_the_top": {"height_A": 0.01, "neighbours_A": {"Mo": [2.58, 2.67, 2.67, 2.69, 2.7, 2.7, 2.81, 2.96, 3.01, 3.12, 3.2, 3.26, 3.34]}, "next_atom_beyond_those_A": 3.93, "Voronoi_volume_A3": 16.1, "Bader_charge_e": 1.18}, "top_over_its_two_ends_eV": {"r²SCAN": [1.65, 1.03]}, "top_over_the_lowest_form_eV": {"r²SCAN": 1.65}}], "lowest_route_along_[-111]": {"hops_in_a_repeat": 1, "repeat_A": {"[-111]": 2.73, "[2-57]": 0.0}, "highest_hop": 1, "migration_barrier_eV": {"r²SCAN": 0.9, "PBEsol": 0.85, "RPBE": 0.81}}, "lowest_route_along_[2-57]": {"hops_in_a_repeat": 14, "repeat_A": {"[-111]": 0.91, "[2-57]": 9.28}, "highest_hop": 3, "migration_barrier_eV": {"r²SCAN": 1.65, "PBEsol": 1.51, "RPBE": 1.45}}}], "result": {"in the perfect crystal": {"carried_in_r²SCAN_by": "Al in place of Mo, with one Mo vacancy", "activation_energy_eV": {"r²SCAN": 4.45, "PBEsol": 4.27, "RPBE": 3.99}}, "along [-111]": {"carried_in_r²SCAN_by": "Al as an interstitial, or on a site beside an interstitial Mo atom", "activation_energy_eV": {"r²SCAN": 2.54, "PBEsol": 2.51, "RPBE": 2.35}}, "along [2-57]": {"carried_in_r²SCAN_by": "Al in place of Mo, with one Mo vacancy", "activation_energy_eV": {"r²SCAN": 2.98, "PBEsol": 2.84, "RPBE": 2.66}}, "segregation_energy_eV_negative_if_bound": {"r²SCAN": -0.15, "PBEsol": -0.1, "RPBE": -0.11}, "easiest_top_over_the_lowest_state_in_the_perfect_crystal_eV": {"r²SCAN": 2.39, "PBEsol": 2.41, "RPBE": 2.25}, "easiest_direction_less_the_perfect_crystal_eV": {"r²SCAN": -1.91, "PBEsol": -1.76, "RPBE": -1.63}, "agreement": "The methods agree on the sign. In r²SCAN, PBEsol and RPBE the activation energy is lower along the boundary. They span 0.28 eV, or 15% of the largest.", "with_the_segregation_energy_counted": {"about": "That difference plus the segregation energy is the change in the activation energy of the flux of Al, while it's dilute and in equilibrium with the perfect crystal. A strongly bound one soon fills its sites, and then gains less.", "easiest_direction_less_the_perfect_crystal_eV": {"r²SCAN": -2.06, "PBEsol": -1.86, "RPBE": -1.74}, "agreement": "The methods agree on the sign. In r²SCAN, PBEsol and RPBE that flux has a lower activation energy along the boundary. They span 0.32 eV, or 16% of the largest."}, "log10_rates": {"about": "The common logarithm of (kT/h) exp(−E/kT), per second, with that activation energy as E. The prefactor is assumed, and entropies and correlation are left out, so it may be off by a few powers of ten.", "at_100_C": {"easiest direction": {"r²SCAN": -21.4, "PBEsol": -21.0, "RPBE": -18.8, "spread": 2.6}, "perfect crystal": {"r²SCAN": -47.2, "PBEsol": -44.8, "RPBE": -41.0, "spread": 6.2}}, "at_400_C": {"easiest direction": {"r²SCAN": -5.9, "PBEsol": -5.6, "RPBE": -4.4, "spread": 1.5}, "perfect crystal": {"r²SCAN": -20.2, "PBEsol": -18.8, "RPBE": -16.7, "spread": 3.5}}}}, "structures": {"of": "Al as an interstitial, or on a site beside an interstitial Mo atom, at the boundary, relaxed in r²SCAN", "cell_A": [[10.9146, 0.0, 0.0], [-4.5478, 9.2756, 0.0], [0.0, 0.0, 25.2111]], "boundary_at_z_A": 12.61, "symbols": "Mo Mo Mo Mo Mo Mo Mo Mo Mo Mo Mo Mo Mo Mo Mo Mo Mo Mo Mo Mo Mo Mo Mo Mo Mo Mo Mo Mo Mo Mo Mo Mo Mo Mo Mo Mo Mo Mo Mo Mo Mo Mo Mo Mo Mo Mo Mo Mo Mo Mo Mo Mo Mo Mo Mo Mo Mo Mo Mo Mo Mo Mo Mo Mo Mo Mo Mo Mo Mo Mo Mo Mo Mo Mo Mo Mo Mo Mo Mo Mo Mo Mo Mo Mo Mo Mo Mo Mo Mo Mo Mo Mo Mo Mo Mo Mo Mo Mo Mo Mo Mo Mo Mo Mo Mo Mo Mo Mo Mo Mo Mo Mo Mo Mo Mo Mo Mo Mo Mo Mo Mo Mo Mo Mo Mo Mo Mo Mo Mo Mo Mo Mo Mo Mo Mo Mo Mo Mo Mo Mo Mo Mo Mo Mo Mo Mo Mo Mo Mo Mo Mo Mo Mo Mo Mo Mo Mo Mo Mo Mo Al", "lowest_form_A": [[1.45, 1.66, 0.62], [0.68, 4.21, 0.9], [2.59, 6.84, 1.72], [2.14, 2.2, 23.5], [1.14, 8.85, 24.31], [1.9, 6.3, 24.59], [4.18, 1.66, 0.62], [3.41, 4.21, 0.9], [5.32, 6.84, 1.72], [4.87, 2.2, 23.5], [3.86, 8.85, 24.31], [4.63, 6.3, 24.59], [6.9, 1.66, 0.62], [6.14, 4.21, 0.9], [8.05, 6.84, 1.72], [7.6, 2.2, 23.5], [6.59, 8.85, 24.31], [7.36, 6.3, 24.59], [9.63, 1.66, 0.62], [8.87, 4.21, 0.9], [10.78, 6.84, 1.72], [10.32, 2.2, 23.5], [9.32, 8.85, 24.31], [10.09, 6.3, 24.59], [1.56, 9.23, 2.31], [2.45, 2.5, 2.93], [1.59, 4.95, 3.44], [3.4, 7.45, 4.14], [1.56, 0.68, 4.74], [0.63, 3.18, 5.35], [2.48, 5.65, 5.95], [1.56, 8.14, 6.58], [2.47, 1.37, 7.18], [1.55, 3.86, 7.81], [0.64, 6.33, 8.41], [2.48, 8.83, 9.03], [0.66, 2.06, 9.63], [2.49, 4.58, 10.28], [1.48, 6.94, 10.86], [2.41, 0.33, 11.58], [1.72, 2.9, 12.0], [2.17, 7.68, 13.2], [2.98, 5.13, 13.45], [1.06, 2.51, 14.36], [2.08, 0.09, 14.98], [1.19, 6.79, 15.56], [2.03, 4.36, 16.07], [0.24, 1.85, 16.8], [2.1, 8.6, 17.44], [2.98, 6.12, 18.0], [1.13, 3.62, 18.6], [2.06, 1.1, 19.27], [1.13, 7.88, 19.86], [2.05, 5.38, 20.46], [2.96, 2.87, 21.07], [1.16, 0.36, 21.77], [2.93, 7.17, 22.28], [1.11, 4.61, 22.9], [4.29, 9.23, 2.31], [5.18, 2.5, 2.93], [4.32, 4.95, 3.44], [6.12, 7.45, 4.14], [4.29, 0.68, 4.74], [3.36, 3.18, 5.35], [5.21, 5.65, 5.95], [4.29, 8.15, 6.59], [5.21, 1.37, 7.17], [4.28, 3.87, 7.8], [3.38, 6.35, 8.43], [5.19, 8.85, 9.1], [3.37, 2.07, 9.6], [5.21, 4.58, 10.3], [4.2, 6.99, 10.89], [5.04, 0.12, 11.12], [4.43, 2.88, 12.0], [4.92, 7.67, 13.22], [5.7, 5.13, 13.46], [3.78, 2.51, 14.4], [4.77, 0.05, 15.22], [3.91, 6.81, 15.54], [4.74, 4.38, 16.1], [2.96, 1.86, 16.83], [4.81, 8.61, 17.41], [5.71, 6.12, 18.0], [3.85, 3.63, 18.6], [4.8, 1.1, 19.28], [3.86, 7.88, 19.86], [4.77, 5.38, 20.46], [5.69, 2.87, 21.08], [3.89, 0.36, 21.77], [5.66, 7.17, 22.28], [3.84, 4.61, 22.89], [7.02, 9.23, 2.32], [7.91, 2.5, 2.93], [7.05, 4.95, 3.44], [8.85, 7.45, 4.14], [7.02, 0.67, 4.74], [6.1, 3.18, 5.35], [7.93, 5.64, 5.95], [7.0, 8.15, 6.6], [7.95, 1.36, 7.19], [7.01, 3.87, 7.81], [6.1, 6.35, 8.44], [7.89, 8.85, 9.1], [6.13, 2.06, 9.58], [7.92, 4.58, 10.3], [6.92, 7.0, 10.9], [7.96, 0.31, 11.52], [7.16, 2.84, 11.98], [7.67, 7.66, 13.22], [8.46, 5.15, 13.42], [6.6, 2.72, 14.54], [7.6, 0.09, 15.02], [6.64, 6.82, 15.55], [7.52, 4.41, 16.14], [5.71, 1.87, 16.88], [7.52, 8.61, 17.4], [8.45, 6.12, 18.01], [6.59, 3.63, 18.62], [7.54, 1.1, 19.28], [6.58, 7.88, 19.86], [7.5, 5.38, 20.46], [8.42, 2.87, 21.07], [6.62, 0.35, 21.77], [8.38, 7.17, 22.28], [6.57, 4.61, 22.89], [9.75, 9.23, 2.31], [10.64, 2.5, 2.93], [9.78, 4.95, 3.44], [11.58, 7.45, 4.13], [9.75, 0.67, 4.75], [8.82, 3.17, 5.36], [10.67, 5.64, 5.94], [9.72, 8.14, 6.57], [10.67, 1.36, 7.2], [9.73, 3.86, 7.82], [8.82, 6.34, 8.43], [10.58, 8.8, 8.95], [8.86, 2.05, 9.62], [10.66, 4.58, 10.29], [9.63, 6.95, 10.9], [10.64, 0.35, 11.62], [9.88, 2.89, 12.0], [10.4, 7.75, 13.21], [11.16, 5.15, 13.42], [9.26, 2.53, 14.38], [10.29, 0.09, 14.95], [9.37, 6.8, 15.55], [10.23, 4.36, 16.07], [8.45, 1.85, 16.83], [10.24, 8.6, 17.46], [11.17, 6.11, 18.0], [9.33, 3.62, 18.6], [10.26, 1.1, 19.27], [9.31, 7.88, 19.87], [10.24, 5.38, 20.46], [11.15, 2.87, 21.07], [9.35, 0.36, 21.77], [11.11, 7.17, 22.28], [9.3, 4.61, 22.9], [1.28, 10.15, 13.18]], "top_of_the_easiest_route_A": [[1.45, 1.66, 0.62], [0.68, 4.21, 0.9], [2.59, 6.84, 1.72], [2.14, 2.2, 23.5], [1.14, 8.85, 24.31], [1.9, 6.3, 24.59], [4.18, 1.66, 0.62], [3.41, 4.21, 0.9], [5.32, 6.84, 1.72], [4.87, 2.2, 23.5], [3.86, 8.85, 24.31], [4.63, 6.3, 24.59], [6.9, 1.66, 0.62], [6.14, 4.21, 0.9], [8.05, 6.84, 1.72], [7.6, 2.2, 23.5], [6.59, 8.85, 24.31], [7.36, 6.3, 24.59], [9.63, 1.66, 0.62], [8.87, 4.21, 0.9], [10.78, 6.84, 1.72], [10.32, 2.2, 23.5], [9.32, 8.85, 24.31], [10.09, 6.3, 24.59], [1.56, 9.23, 2.31], [2.46, 2.5, 2.93], [1.6, 4.96, 3.44], [3.4, 7.45, 4.13], [1.58, 0.68, 4.74], [0.65, 3.18, 5.35], [2.5, 5.66, 5.94], [1.55, 8.16, 6.58], [2.5, 1.38, 7.2], [1.57, 3.88, 7.81], [0.65, 6.36, 8.42], [2.44, 8.83, 8.96], [0.69, 2.07, 9.63], [2.49, 4.59, 10.28], [1.47, 6.98, 10.87], [2.46, 0.37, 11.64], [1.7, 2.91, 11.99], [2.18, 7.6, 13.21], [2.96, 5.1, 13.46], [1.03, 2.48, 14.35], [2.08, 0.07, 14.95], [1.16, 6.78, 15.57], [2.0, 4.34, 16.08], [0.22, 1.83, 16.81], [2.02, 8.57, 17.51], [2.96, 6.09, 18.03], [1.12, 3.6, 18.59], [2.05, 1.09, 19.26], [1.1, 7.87, 19.88], [2.03, 5.36, 20.46], [2.95, 2.86, 21.07], [1.16, 0.35, 21.77], [2.92, 7.16, 22.29], [1.11, 4.61, 22.9], [4.3, 9.23, 2.31], [5.19, 2.5, 2.93], [4.33, 4.96, 3.44], [6.13, 7.46, 4.14], [4.3, 0.68, 4.74], [3.37, 3.19, 5.35], [5.23, 5.66, 5.94], [4.3, 8.16, 6.58], [5.21, 1.39, 7.18], [4.3, 3.88, 7.8], [3.39, 6.35, 8.41], [5.26, 8.84, 9.0], [3.41, 2.08, 9.63], [5.22, 4.59, 10.27], [4.23, 6.95, 10.87], [5.17, 0.31, 11.52], [4.45, 2.88, 12.0], [4.86, 7.75, 13.22], [5.64, 5.17, 13.46], [3.74, 2.51, 14.37], [4.84, 0.11, 14.94], [3.9, 6.77, 15.58], [4.7, 4.38, 16.12], [2.95, 1.83, 16.79], [4.82, 8.58, 17.48], [5.7, 6.1, 18.02], [3.84, 3.61, 18.61], [4.77, 1.09, 19.28], [3.85, 7.87, 19.88], [4.76, 5.37, 20.47], [5.68, 2.86, 21.08], [3.88, 0.35, 21.77], [5.65, 7.16, 22.29], [3.84, 4.61, 22.9], [7.02, 9.23, 2.31], [7.92, 2.5, 2.93], [7.06, 4.96, 3.44], [8.86, 7.46, 4.14], [7.03, 0.68, 4.74], [6.1, 3.19, 5.35], [7.95, 5.66, 5.94], [7.04, 8.16, 6.58], [7.96, 1.38, 7.17], [7.02, 3.88, 7.79], [6.12, 6.37, 8.42], [7.93, 8.88, 9.11], [6.14, 2.08, 9.6], [7.96, 4.62, 10.25], [6.93, 7.02, 10.89], [8.03, 0.17, 11.09], [7.16, 2.99, 11.95], [7.64, 7.65, 13.22], [8.42, 5.11, 13.45], [6.45, 2.73, 14.51], [7.54, -0.04, 15.35], [6.61, 6.81, 15.55], [7.48, 4.39, 16.12], [5.66, 1.84, 16.85], [7.51, 8.6, 17.4], [8.43, 6.11, 18.0], [6.57, 3.62, 18.62], [7.51, 1.09, 19.3], [6.58, 7.87, 19.88], [7.49, 5.37, 20.46], [8.41, 2.86, 21.08], [6.61, 0.35, 21.78], [8.38, 7.16, 22.28], [6.56, 4.61, 22.9], [9.75, 9.23, 2.31], [10.65, 2.5, 2.93], [9.78, 4.96, 3.44], [11.58, 7.46, 4.14], [9.76, 0.68, 4.74], [8.84, 3.19, 5.34], [10.68, 5.66, 5.95], [9.74, 8.17, 6.6], [10.7, 1.38, 7.18], [9.76, 3.89, 7.8], [8.85, 6.38, 8.43], [10.64, 8.87, 9.1], [8.89, 2.11, 9.56], [10.67, 4.6, 10.29], [9.66, 7.01, 10.89], [10.68, 0.36, 11.61], [9.86, 2.86, 11.99], [10.39, 7.64, 13.22], [11.12, 5.08, 13.46], [9.19, 2.49, 14.4], [10.26, 0.08, 15.0], [9.36, 6.81, 15.54], [10.19, 4.34, 16.07], [8.42, 1.87, 16.87], [10.24, 8.6, 17.39], [11.15, 6.09, 18.0], [9.31, 3.62, 18.61], [10.25, 1.09, 19.28], [9.3, 7.87, 19.85], [10.22, 5.36, 20.46], [11.14, 2.86, 21.07], [9.34, 0.35, 21.78], [11.1, 7.17, 22.28], [9.29, 4.61, 22.9], [2.71, 10.11, 13.19]]}, "run_times": ["search for forms and paths on the learned potential PET-MAD, 31 runs (127 to 161 atoms): 2 to 2,615 s each on 8 vCPUs (AMD EPYC, Intel Xeon).", "search for forms and paths on the learned potential PET-MAD, 2 runs (159 to 161 atoms): 1,344 to 4,699 s each on 16 vCPUs (AMD EPYC, Intel Xeon).", "force constants on the learned potential PET-MAD, from which DFT's optimiser starts, 23 runs (159 to 161 atoms): 36 to 182 s each on 8 vCPUs (AMD EPYC, Intel Xeon).", "r²SCAN relaxations of forms, paths and saddles in the DFT code, 31 runs (159 to 161 atoms): 11 to 182 s each on one H100.", "r²SCAN single point, with a search for lower electronic states, in the DFT code, 27 runs (127 to 161 atoms): 33 to 59 s each on one H100.", "PBEsol stresses of the perfect crystal, for its lattice, in the DFT code (1 atoms): 5 s on 16 vCPUs (AMD EPYC).", "PBEsol single point, with a search for lower electronic states, in the DFT code, 14 runs (127 to 161 atoms): 22 to 31 s each on one H100.", "RPBE stresses of the perfect crystal, for its lattice, in the DFT code (1 atoms): 4 s on 16 vCPUs (AMD EPYC).", "RPBE single point, with a search for lower electronic states, in the DFT code, 14 runs (127 to 161 atoms): 17 to 31 s each on one H100.", "r²SCAN single point, with a search for lower electronic states, in the DFT code (160 atoms): 41 s on one H200.", "PBEsol single point, with a search for lower electronic states, in the DFT code (160 atoms): 30 s on one H200.", "RPBE single point, with a search for lower electronic states, in the DFT code (160 atoms): 20 s on one H200.", "r²SCAN relaxations of forms, paths and saddles in the DFT code, 17 runs (127 to 128 atoms): 147 to 1,316 s each on 8 vCPUs (AMD EPYC, AMD EPYC 9755, Intel Xeon).", "r²SCAN single point, with a search for lower electronic states, in the DFT code (128 atoms): 265 s on 16 vCPUs (AMD EPYC).", "PBEsol single point, with a search for lower electronic states, in the DFT code (128 atoms): 143 s on 16 vCPUs (AMD EPYC).", "RPBE single point, with a search for lower electronic states, in the DFT code (128 atoms): 108 s on 16 vCPUs (AMD EPYC)."]}